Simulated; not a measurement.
{"reaction": "MoO2Br2 + Si(CH3)(OSiH3)3 → MoO(OSi(OSiH3)3)(CH3)Br2", "site": "Si(CH3)(OSiH3)3 stands for a methyl. The surface is a low-k SiOCH.", "what": "Addition across Mo=O. It breaks Si–C, and makes Mo–C and Si–O.", "about": "In area-selective deposition, unwanted growth often starts at a few sites or flaws of the surface that should stay bare. This is one first reaction at such a site, of a precursor, a fragment of one, an inhibitor, a co-reactant or a by-product. The second reactant is a small molecule that stands for one site of a surface, and its other groups only cap the bonds that would go on into the solid. It's free in the gas, so it lacks the solid's stiffness, crowding and neighbouring sites, and a cap that bends round and binds can set a value or a trend. Each molecule is taken as a monomer, though some dimerise, as many of Al's do. The entropies and rates are those of two free molecules, so they don't give a chance of sticking to a surface. The reaction was listed by rule, so the same pair may react faster in another way, and its molecules may never have been made. A complex may be held by a cap, and needn't be the lowest. Formulas show which atoms were joined at the start, and no multiple bonds.", "method": {"program": "PySCF 2.15.1, in Gaussian basis sets with density fitting. Elements beyond Kr have scalar-relativistic core potentials, and lighter ones no relativity.", "search": "The learned potential OrbMol-v2 searched each molecule's shapes, conformers and spins. It sought the path from random guesses with the bonds half made, and by drawing the free molecules together, and followed each saddle down on both sides. Isomers of one complex are taken to interconvert freely.", "structures": "The lowest few forms of each molecule and the lowest path's saddles were relaxed in ωB97X-D3(BJ), in def2-TZVP with def2-SVP on C and H. So were that path's intermediates, and the reactants' complex and the deepest one where the potential binds them by over 34 kJ/mol, in one whole spin. That functional also gave the harmonic vibrations (by finite differences), the dipoles, the Mayer bond orders and the Hirshfeld charges, whose free atoms are spherical, spin-restricted Hartree–Fock ones. A structure that is marked as repeated is ωB97X-V's instead, as are its vibrations.", "energies": "Single points on those structures in def2-TZVPD, with no counterpoise correction. ωB97M-V is the main method, and each molecule has the spin that is lowest in it. Open shells are unrestricted, and so is a singlet saddle, pair's complex or molecule with a partly filled d shell, where ωB97X-D3(BJ) finds that lower. Those states were tested for stability only in that functional, from which the others start. The d⁰ molecules of Cr, Ru and Os were tested too, unless a doubt says otherwise, but are taken as open shells only where all four functionals prefer that by 8 kJ/mol or more, since exact exchange favours it. Other singlet molecules are restricted and untested. r²SCAN has no exact exchange, and usually puts barriers too low. Spin–orbit coupling is left out, but for the levels of free O, OH and halogen atoms, which are from separate first-order PBE0 runs in our DFT code.", "thermal_terms": "Ideal gases at 1 bar, of rigid rotors with unscaled harmonic vibrations, each in one conformer. The entropy of modes under about 100 cm⁻¹ is damped by Grimme's formula. All the methods share these terms.", "rates": "Transition-state theory from the free reactants over each saddle, with Eckart's tunnelling. That is in series with their meeting, as hard spheres 5 Å across, and with the products' parting, by detailed balance with such a meeting (or for a single product, with its falling apart at kT/h). They're forward rates, in the limit of high pressure, with any complex in a steady state. An error of 10 kJ/mol changes one eightfold at 300 °C. The shared entropies' error can be tenfold too, and isn't in the spread."}, "known_errors": ["Against measurements on small molecules, ωB97M-V missed three of our five marks. Its reaction enthalpies are off by 7 kJ/mol on average (8%) in 27 cases with no transition metal, which passed, and by 20 (24%) in 14 with one, which missed. Its 16 rates of abstraction are off threefold on average, which passed. Its 12 other rates are off twentyfold, and their changes between like cases by 106%, which missed. The worst are its only two of transition metals: Ti(NMe2)4 with NH3 is ten million times too slow, for no known reason, and Fe(CO)4 with H2, which changes spin, 20,000 times too fast. Its 20 activation energies are off by 7 kJ/mol (42%), which missed. In that order CCSD(T), which lacks that Ti case, is off by 6%, 16%, elevenfold, eightfold and 21%. Four more cases have no calculated rate. Nearly all the rates are of silanes and germanes, and none is of Mo, W, Ru, Rh or Ir, nor of an exchange between centres, a silylation, an addition to an oxo or a transfer of O.", "In 47 random cases with a rate, most of them small, a separate search from other random starts gave one over ten times higher in 1 (2%), by 300,000 times, and over ten times lower in 2.", "DFT refines only the potential's lowest saddle for a stage, unless that fails. ", "No site's model was checked against a measurement on a surface. So a small difference between two sites may be chance."], "molecules": {"MoO2Br2": {"spin": "singlet", "charges_e": ["Mo +0.83"], "dipole_D": 1.25, "symmetry_number": 2}, "Si(CH3)(OSiH3)3": {"spin": "singlet", "reacting_bonds": ["Si–C 1.84 Å, order 1.22"], "charges_e": ["Si +0.57"], "dipole_D": 0.15, "symmetry_number": 3}, "MoO(OSi(OSiH3)3)(CH3)Br2": {"spin": "singlet", "reacting_bonds": ["Mo–C 2.16 Å, order 1.07", "Si–O 1.66 Å, order 1.03"], "charges_e": ["Mo +0.84", "Si +0.59"], "dipole_D": 1.95, "symmetry_number": 1}}, "the_parted_bond_in_the_product": "Si–C 4.39 Å, order 0.00", "reaction_enthalpy_at_298_K_kJ_mol": {"ωB97M-V": -37.8, "PW6B95-D3(BJ)": -42.3, "PBE0-D3(BJ)": -33.5, "r²SCAN-D4": -24.6, "range": "17.7 kJ/mol, 51% of their mean size", "signs": "agree"}, "of_which_zero_point_kJ_mol": 5.9, "reaction_entropy_at_298_K_J_mol_K": -195.4, "ωB97M-V_reaction_free_energy_at_1_bar_kJ_mol": {"100 °C": 35.8, "200 °C": 56.1, "300 °C": 76.3, "400 °C": 96.3}, "paths": [{"whole_spin": "singlet", "tries": 224, "path": "The lowest found. A lower one may exist.", "stages": [{"repeated": "So it was repeated in ωB97X-V, which gave any structure and vibrations here. ", "saddle_between": "the reactants' complex and the product, by descents on the potential, whose saddle is like this one", "imaginary_mode_cm-1": "247i", "enthalpy_over_the_free_reactants_at_298_K_kJ_mol": {"ωB97M-V": 129.8, "PW6B95-D3(BJ)": 116.2, "PBE0-D3(BJ)": 124.0, "r²SCAN-D4": 126.0, "range": "13.6 kJ/mol, 11% of their mean size", "signs": "agree"}, "of_which_zero_point_kJ_mol": 2.3, "entropy_at_298_K_J_mol_K": -221.2, "parting": ["Si–C 2.16 Å, order 0.52"], "forming": ["Mo–C 2.34 Å, order 0.71", "Si–O 1.83 Å, order 0.73"], "other_bonds_between_the_two": ["Mo–Si 2.74 Å, order 0.18", "Mo–O 2.52 Å, order 0.15"], "charge_on_the_first_reactants_atoms_e": -0.01, "structure_Å": "Mo 0.00 0.00 0.00; Br -1.43 -1.83 -0.88; Br 2.01 -0.98 -0.93; O 0.10 -0.40 1.59; O 0.31 1.76 -0.05; C -2.09 1.06 -0.01; H -2.28 2.12 0.28; H -2.12 0.58 0.98; H -2.91 0.67 -0.62; Si -0.87 2.20 -1.38; O -2.29 2.51 -2.17; Si -2.92 3.88 -2.83; H -2.04 4.42 -3.90; H -3.13 4.92 -1.79; H -4.23 3.51 -3.42; O -0.22 0.98 -2.31; Si -0.66 0.37 -3.81; H -2.06 -0.11 -3.79; H 0.28 -0.74 -4.09; H -0.50 1.46 -4.80; O -0.25 3.71 -1.46; Si 1.09 4.51 -0.90; H 2.32 3.73 -1.19; H 1.13 5.81 -1.61; H 0.97 4.74 0.56"}], "lowest_complexes_found": [{"what": "the reactants' complex", "enthalpy_over_the_free_reactants_at_298_K_kJ_mol": {"ωB97M-V": -35.2, "PW6B95-D3(BJ)": -37.0, "PBE0-D3(BJ)": -31.4, "r²SCAN-D4": -25.2, "range": "11.8 kJ/mol, 37% of their mean size", "signs": "agree"}, "entropy_at_298_K_J_mol_K": -191.1, "parting": ["Si–C 1.84 Å, order 1.26"], "forming": ["Mo–C 4.05 Å, order 0.00", "Si–O 3.03 Å, order 0.00"], "other_bonds_between_the_two": ["Mo–O 2.40 Å, order 0.18"], "charge_on_the_first_reactants_atoms_e": 0.0}]}], "rates": {"°C": [100, 200, 300, 400], "log10_rate_constant_cm3_per_molecule_and_s": {"ωB97M-V": [-36.1, -32.1, -29.5, -27.6], "PW6B95-D3(BJ)": [-34.2, -30.6, -28.2, -26.5], "PBE0-D3(BJ)": [-35.3, -31.5, -28.9, -27.1], "r²SCAN-D4": [-35.6, -31.7, -29.1, -27.3], "range": [1.9, 1.5, 1.3, 1.1]}, "ωB97M-V_log10_chance_per_collision": [-26.5, -22.5, -19.9, -18.0], "ωB97M-V_limited_at_300_°C_by": "a saddle", "ωB97M-V_tunnelling_factor_at_the_highest_saddle": [1.0, 1.0, 1.0, 1.0]}, "doubts": ["Some of these results are doubtful; see the notes after them."], "notes_on_the_results": {"doubts": ["The highest saddle is also held by another of the model's groups (Mo–O 2.52 Å, order 0.15). Unless that is a neighbouring group of the site itself, a surface may not offer it, so the saddle may lie too low."]}, "run_times": ["search over shapes, conformers and spins, with the learned potential OrbMol-v2, 2 runs (5 to 20 atoms): 17 to 109 s each on 4 vCPUs (AMD EPYC).", "ωB97X-D3(BJ) relaxations and vibrations, and single points in four functionals, in PySCF (5 atoms): 280 s on 8 vCPUs (AMD EPYC).", "ωB97X-D3(BJ) relaxations and vibrations, and single points in four functionals, in PySCF (20 atoms): 697 s on 16 vCPUs (AMD EPYC).", "search over shapes, conformers and spins, with the learned potential OrbMol-v2 (25 atoms): 226 s on 16 vCPUs (AMD EPYC).", "ωB97X-D3(BJ) relaxations and vibrations, and single points in four functionals, in PySCF (25 atoms): 9,028 s on 32 vCPUs (AMD EPYC).", "search for a reaction's path, with the learned potential OrbMol-v2, 2 runs (25 atoms): 721 to 1,500 s each on 16 vCPUs (AMD EPYC, Intel Xeon).", "ωB97X-D3(BJ) saddle search and vibrations, and single points in four functionals, in PySCF (25 atoms): 4,967 s on 32 vCPUs (AMD EPYC).", "ωB97X-V saddle search and vibrations, and single points in four functionals, in PySCF (25 atoms): 6,233 s on 32 vCPUs (AMD EPYC).", "ωB97X-D3(BJ) relaxation of a complex, its vibrations, and single points in four functionals, in PySCF (25 atoms): 5,954 s on 32 vCPUs (AMD EPYC)."]}